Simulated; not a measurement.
{"material": "Pmmn CuTe(001) on R-3m GaGeTe(0001)", "family": "metals on semiconductors and insulators", "design": {"substrate": "GaGeTe", "film": "CuTe", "fit": 1}, "method": "One abrupt interface between two stoichiometric slabs in vacuum, at 0 K, with the film strained to the substrate. Indices are on the axes of each space group's standard setting. Each crystal was relaxed beforehand in r²SCAN+rVV10 in VASP. The learned potential PET-MAD ranked its faces and endings, and with D3 chose the arrangement, and but for magnetic metals and some other magnets set the film's thinning and inner displacements and each slab's far face, which DFT holds as they are. r²SCAN+rVV10 in our DFT code (PAW, 480 eV, dipole correction) relaxed up to 6 Å on each side of the interface, and the same atoms of each slab alone, for up to three pairs of endings. The values are those of the pair with the highest work of separation less the cost of its two cuts, which is the potential's less what the bare slabs gain in DFT. Band edges are those of the unstrained bulk crystals in HSE06, plus any spin–orbit shift from r²SCAN in VASP, lined up by the atoms' potentials in each slab's middle, and followed to the interface along any field there.", "check_against_measurements": {"summary": "The barriers were compared with published measurements on 249 pairs, whatever face was measured and with a pair's two barriers related by its measured gap, and were 0.45 eV off for electrons and 0.53 for holes (root mean square), with the largest misses on wide gaps. Their differences between two substrates under one metal beat predicting none, though for electrons only narrowly without the gaps of over 5 eV, but those between two metals on one substrate didn't: they were 0.44 eV off against 0.38, though 70% of those measured at 0.2 eV or more had the right sign. The works were compared with those of 62 pairs, mostly from liquid drops on ceramics or glass and then raised by 28% (the median by which the solid metals' calculated surface energies exceed their liquids' measured surface tensions), and were 0.76 J/m² too high on average, most of all on nitrides, SiC and diamond, and their differences were worse than predicting none (1.04 against 0.54 J/m²). The dipole is unchecked. Where two metals' barriers were calculated to differ by 0.65 eV or more, the measured difference was typically a third of that, so a ranking of metals is the calculation's, and may not hold in real contacts. The 25 electron barriers that were calculated at 0.6 eV or less, with 1.5 eV or more for holes, were 0.5 eV too low on average. About a fifth of the library was added after this comparison: most of its magnets, ordered alloys and semimetals, every crystal of over 24 atoms, and those with Pr, Nd or a noble gas. Eleven electron barriers with those metals, seven of them Cr's, were then 0.77 eV off, or 0.43 without Cr on BN, which was 2.2 eV too low. Three more were stopped unfinished.", "properties": {"electron barrier": {"bar": "missed, with an error in a change of substrate of 0.63 eV, against a bar of 0.40 and 1.31 for predicting no change", "least_change_taken_as_resolved": "0.65 eV"}, "hole barrier": {"bar": "missed, with an error in a change of substrate of 0.80 eV, against a bar of 0.40 and 1.71 for predicting no change", "least_change_taken_as_resolved": "0.8 eV"}}, "failed": {"a barrier's change between two metals on one substrate": "an error of 0.44 eV, against a bar of 0.40 and 0.38 for predicting no change", "work of separation": "an error in a change of 1.04 J/m², against a bar of 0.45 and 0.54 for predicting no change"}}, "warnings": ["Spin–orbit coupling may close or invert GaGeTe's gap, which these edges don't allow for, so they may be out by a few tenths of an eV.", "Nothing tests how far the two crystals would react in time, or whether this interface could be grown. Other faces, endings or oxygen contents can give very different values."], "caution": "Some of these results are doubtful; see the notes after them.", "substrate": {"formula": "GaGeTe", "space_group": "R-3m", "lattice_lengths_A": [4.054, 4.054, 35.182], "face": "(0001)", "cells_in_the_ending": 1, "outer_planes_before_relaxing": "Te, Ga at 1.3 Å", "on_the_relaxed_bare_face": "each element's outermost atom lies at a depth of 0.0 Å for Te, 1.3 Å for Ga and 3.7 Å for Ge", "hse06_gap_eV": 0.8, "r2scan_rvv10_gap_without_spin_orbit_coupling_eV": 0.51, "spin_orbit_coupling_included": true, "bare_ionisation_energy_eV": 4.62, "bare_electron_affinity_eV": 3.82}, "film": {"formula": "CuTe", "space_group": "Pmmn", "lattice_lengths_A": [3.195, 3.984, 7.101], "face": "(001)", "cells_in_the_ending": 1, "outer_planes_before_relaxing": "Te, Cu at 1.7 Å, Cu at 2.2 Å", "on_the_relaxed_bare_face": "each element's outermost atom lies at a depth of 0.0 Å for Te and 1.6 Å for Cu", "note": "The lattice lengths are the unstrained crystal's, and the bare levels the strained film's.", "bare_work_function_eV": 4.7}, "fit": "10 cells of CuTe(001) on 9 of GaGeTe(0001), with [3-10] along [41-50], in 128.1 Å² and 188 atoms; the film is strained by +4.2% and −3.5% in the plane and −0.6% along its normal", "values": {"electron_barrier_eV": 0.91, "hole_barrier_eV": -0.1, "work_of_separation_J_per_m2": 0.24, "shortest_distance_across_A": 3.85, "interface_dipole_eV": -0.03}, "standard_errors": {"electron_barrier_eV": 0.2, "hole_barrier_eV": 0.2, "interface_dipole_eV": 0.2}, "definitions": {"electron_barrier_eV": "The substrate's conduction edge less the Fermi level.", "hole_barrier_eV": "The Fermi level less the substrate's valence edge.", "work_of_separation_J_per_m2": "The energy to part the interface into two relaxed slabs, with the film still strained.", "shortest_distance_across_A": "The shortest distance between an atom of the substrate and one of the film.", "interface_dipole_eV": "How far joining raises the film's levels against the substrate's, from where a common vacuum level puts them.", "standard_errors": "Rough allowances for tied endings, a field in a slab, charge in r²SCAN's bands or a semimetal's gap on the k-mesh. They aren't statistical, and leave out the method's own error."}, "search": ["the learned potential PET-MAD, with D3's dispersion, relaxed 32 placings, and has a work of separation of 0.24 J/m² for this one", "GaGeTe ends, before relaxing and in one cell of its face, in Te, Ga at 1.3 Å", "CuTe ends, before relaxing and in one cell of its face, in Te, Cu at 1.7 Å, Cu at 2.2 Å"], "other_endings": [], "bonding": "shortest distance across 3.85 Å (Te–Te, the film's atom first); contacts within 1.17 times their covalent radii and 0.7 Å of both atoms' shortest: none", "structure": {"cell_A": [[-2.027, 10.532, 0.0], [-12.162, 0.0, 0.0], [0.0, 0.0, 48.0]], "symbols": "Te Ga Ge Ge Ga Te Te Ga Ge Ge Ga Te Te Ga Ge Ge Ga Te Te Ga Ge Ge Ga Te Te Ga Ge Ge Ga Te Te Ga Ge Ge Ga Te Te Ga Ge Ge Ga Te Te Ga Ge Ge Ga Te Te Ga Ge Ge Ga Te Te Ga Ge Ge Ga Te Te Ga Ge Ge Ga Te Te Ga Ge Ge Ga Te Te Ga Ge Ge Ga Te Te Ga Ge Ge Ga Te Te Ga Ge Ge Ga Te Te Ga Ge Ge Ga Te Te Ga Ge Ge Ga Te Te Ga Ge Ge Ga Te Te Cu Cu Te Te Cu Cu Te Te Cu Cu Te Te Cu Cu Te Te Cu Cu Te Te Cu Cu Te Te Cu Cu Te Te Cu Cu Te Te Cu Cu Te Te Cu Cu Te Te Cu Cu Te Te Cu Cu Te Te Cu Cu Te Te Cu Cu Te Te Cu Cu Te Te Cu Cu Te Te Cu Cu Te Te Cu Cu Te Te Cu Cu Te Te Cu Cu Te", "substrate_atoms": 108, "positions_from_the_learned_potential_A": [[-8.1, 0.0, 6.84], [-6.07, 1.17, 8.09], [-6.08, 1.17, 10.52], [-8.11, 2.34, 11.33], [-8.11, 2.34, 13.75], [-6.08, 3.51, 15.01], [-8.11, 2.34, 18.58], [-10.13, 3.51, 19.84], [-6.08, 3.51, 22.26], [-6.08, 1.17, 23.07], [-6.09, 1.15, 25.5], [-8.12, 2.33, 26.74], [-10.13, 3.51, 6.84], [-8.1, 4.68, 8.09], [-8.11, 4.68, 10.52], [-10.13, 5.85, 11.33], [-10.13, 5.85, 13.75], [-8.11, 7.02, 15.01], [-10.13, 5.85, 18.58], [-12.16, 7.02, 19.84], [-8.11, 7.02, 22.26], [-8.11, 4.68, 23.08], [-8.1, 4.69, 25.51], [-10.12, 5.85, 26.78], [-12.15, 7.02, 6.84], [-10.13, 8.19, 8.09], [-10.13, 8.19, 10.52], [-12.16, 9.36, 11.33], [-12.16, 9.36, 13.75], [-10.13, 10.53, 15.01], [-12.16, 9.36, 18.58], [0.0, 0.0, 19.84], [-10.13, 10.53, 22.26], [-10.14, 8.19, 23.09], [-10.15, 8.19, 25.53], [-12.18, 9.37, 26.78], [-4.05, 0.0, 6.84], [-2.02, 1.17, 8.09], [-2.03, 1.17, 10.52], [-4.05, 2.34, 11.33], [-4.05, 2.34, 13.75], [-2.03, 3.51, 15.01], [-4.05, 2.34, 18.58], [-6.08, 3.51, 19.84], [-2.03, 3.51, 22.26], [-2.03, 1.17, 23.06], [-2.03, 1.17, 25.49], [-4.06, 2.34, 26.72], [-6.07, 3.51, 6.84], [-4.05, 4.68, 8.09], [-4.05, 4.68, 10.52], [-6.08, 5.85, 11.33], [-6.08, 5.85, 13.75], [-4.05, 7.02, 15.01], [-6.08, 5.85, 18.58], [-8.11, 7.02, 19.84], [-4.05, 7.02, 22.26], [-4.05, 4.68, 23.08], [-4.04, 4.69, 25.5], [-6.07, 5.84, 26.77], [-8.1, 7.02, 6.84], [-6.07, 8.19, 8.09], [-6.08, 8.19, 10.52], [-8.11, 9.36, 11.33], [-8.11, 9.36, 13.75], [-6.08, 10.53, 15.01], [-8.11, 9.36, 18.58], [-8.11, 0.0, 19.84], [-6.08, 10.53, 22.26], [-6.08, 8.19, 23.09], [-6.1, 8.19, 25.52], [-8.13, 9.36, 26.78], [-12.15, 0.0, 6.84], [-10.13, 1.17, 8.09], [-10.13, 1.17, 10.52], [-12.16, 2.34, 11.33], [-12.16, 2.34, 13.75], [-10.13, 3.51, 15.01], [-12.16, 2.34, 18.58], [-2.03, 3.51, 19.84], [-10.13, 3.51, 22.26], [-10.14, 1.17, 23.07], [-10.14, 1.16, 25.49], [-12.17, 2.35, 26.73], [-2.02, 3.51, 6.84], [-12.16, 4.68, 8.09], [-12.16, 4.68, 10.52], [-2.03, 5.85, 11.33], [-2.03, 5.85, 13.75], [-12.16, 7.02, 15.01], [-2.03, 5.85, 18.58], [-4.05, 7.02, 19.84], [-12.16, 7.02, 22.26], [-12.16, 4.68, 23.07], [-12.15, 4.7, 25.5], [-2.01, 5.85, 26.76], [-4.05, 7.02, 6.84], [-2.02, 8.19, 8.09], [-2.03, 8.19, 10.52], [-4.05, 9.36, 11.33], [-4.05, 9.36, 13.75], [-2.03, 10.53, 15.01], [-4.05, 9.36, 18.58], [-6.08, 10.53, 19.84], [-2.03, 10.53, 22.26], [-2.03, 8.19, 23.09], [-2.04, 8.2, 25.52], [-4.07, 9.37, 26.76], [-10.07, 2.48, 41.16], [-11.99, 3.01, 39.5], [-9.76, 4.07, 38.99], [-11.69, 4.59, 37.34], [-10.06, 2.48, 34.24], [-11.99, 3.04, 32.6], [-9.76, 4.06, 32.07], [-11.71, 4.57, 30.41], [-1.76, 3.53, 41.16], [-3.68, 4.07, 39.5], [-1.45, 5.12, 38.99], [-3.38, 5.64, 37.34], [-1.74, 3.55, 34.28], [-3.68, 4.08, 32.66], [-1.46, 5.11, 32.08], [-3.42, 5.62, 30.45], [-5.61, 4.59, 41.16], [-7.53, 5.12, 39.5], [-5.3, 6.18, 38.99], [-7.23, 6.69, 37.34], [-5.63, 4.61, 34.28], [-7.54, 5.12, 32.62], [-5.32, 6.18, 32.11], [-7.24, 6.72, 30.44], [-12.7, 9.85, 41.16], [-2.46, 10.38, 39.5], [-10.37, 0.91, 38.99], [-12.3, 1.43, 37.34], [-12.67, 9.85, 34.26], [-2.44, 10.36, 32.63], [-10.36, 0.9, 32.08], [-12.32, 1.38, 30.47], [-2.37, 0.37, 41.16], [-4.29, 0.91, 39.5], [-2.06, 1.96, 38.99], [-3.99, 2.48, 37.34], [-2.34, 0.35, 34.28], [-4.28, 0.87, 32.65], [-2.05, 1.95, 32.15], [-3.98, 2.49, 30.51], [-6.22, 1.43, 41.16], [-8.14, 1.96, 39.5], [-5.91, 3.02, 38.99], [-7.84, 3.53, 37.34], [-6.23, 1.42, 34.26], [-8.14, 1.96, 32.58], [-5.92, 3.04, 32.13], [-7.82, 3.58, 30.43], [-9.46, 5.64, 41.16], [-11.38, 6.17, 39.5], [-9.15, 7.23, 38.99], [-11.08, 7.75, 37.34], [-9.47, 5.64, 34.25], [-11.38, 6.14, 32.58], [-9.16, 7.23, 32.1], [-11.07, 7.74, 30.42], [-13.31, 6.69, 41.16], [-3.07, 7.22, 39.5], [-13.0, 8.28, 38.99], [-2.77, 8.8, 37.34], [-13.29, 6.69, 34.25], [-3.07, 7.21, 32.62], [-12.99, 8.26, 32.1], [-2.75, 8.78, 30.44], [-5.0, 7.74, 41.16], [-6.92, 8.28, 39.5], [-4.69, 9.34, 38.99], [-6.62, 9.85, 37.34], [-5.0, 7.75, 34.26], [-6.92, 8.31, 32.61], [-4.67, 9.32, 32.1], [-6.58, 9.88, 30.44], [-8.85, 8.8, 41.16], [-10.77, 9.33, 39.5], [-8.54, 10.39, 38.99], [-8.44, 0.37, 37.34], [-8.86, 8.81, 34.25], [-10.76, 9.34, 32.58], [-8.53, 10.4, 32.07], [-8.43, 0.37, 30.41]], "relaxed_positions_A": [[-8.1, 0.0, 6.84], [-6.07, 1.17, 8.09], [-6.08, 1.17, 10.52], [-8.11, 2.34, 11.33], [-8.11, 2.34, 13.75], [-6.08, 3.51, 15.01], [-8.11, 2.34, 18.58], [-10.13, 3.51, 19.84], [-6.08, 3.51, 22.26], [-6.08, 1.17, 23.05], [-6.09, 1.15, 25.47], [-8.11, 2.33, 26.72], [-10.13, 3.51, 6.84], [-8.1, 4.68, 8.09], [-8.11, 4.68, 10.52], [-10.13, 5.85, 11.33], [-10.13, 5.85, 13.75], [-8.11, 7.02, 15.01], [-10.13, 5.85, 18.58], [-12.16, 7.02, 19.84], [-8.11, 7.02, 22.26], [-8.11, 4.68, 23.06], [-8.1, 4.68, 25.48], [-10.12, 5.85, 26.76], [-12.15, 7.02, 6.84], [-10.13, 8.19, 8.09], [-10.13, 8.19, 10.52], [-12.16, 9.36, 11.33], [-12.16, 9.36, 13.75], [-10.13, 10.53, 15.01], [-12.16, 9.36, 18.58], [0.0, 0.0, 19.84], [-10.13, 10.53, 22.26], [-10.14, 8.19, 23.07], [-10.16, 8.19, 25.5], [-12.18, 9.37, 26.76], [-4.05, 0.0, 6.84], [-2.02, 1.17, 8.09], [-2.03, 1.17, 10.52], [-4.05, 2.34, 11.33], [-4.05, 2.34, 13.75], [-2.03, 3.51, 15.01], [-4.05, 2.34, 18.58], [-6.08, 3.51, 19.84], [-2.03, 3.51, 22.26], [-2.03, 1.17, 23.05], [-2.02, 1.17, 25.47], [-4.06, 2.33, 26.7], [-6.07, 3.51, 6.84], [-4.05, 4.68, 8.09], [-4.05, 4.68, 10.52], [-6.08, 5.85, 11.33], [-6.08, 5.85, 13.75], [-4.05, 7.02, 15.01], [-6.08, 5.85, 18.58], [-8.11, 7.02, 19.84], [-4.05, 7.02, 22.26], [-4.05, 4.68, 23.05], [-4.04, 4.69, 25.48], [-6.06, 5.84, 26.74], [-8.1, 7.02, 6.84], [-6.07, 8.19, 8.09], [-6.08, 8.19, 10.52], [-8.11, 9.36, 11.33], [-8.11, 9.36, 13.75], [-6.08, 10.53, 15.01], [-8.11, 9.36, 18.58], [-8.11, 0.0, 19.84], [-6.08, 10.53, 22.26], [-6.08, 8.19, 23.07], [-6.1, 8.19, 25.5], [-8.13, 9.36, 26.76], [-12.15, 0.0, 6.84], [-10.13, 1.17, 8.09], [-10.13, 1.17, 10.52], [-12.16, 2.34, 11.33], [-12.16, 2.34, 13.75], [-10.13, 3.51, 15.01], [-12.16, 2.34, 18.58], [-2.03, 3.51, 19.84], [-10.13, 3.51, 22.26], [-10.14, 1.17, 23.05], [-10.14, 1.16, 25.48], [-12.17, 2.35, 26.71], [-2.02, 3.51, 6.84], [-12.16, 4.68, 8.09], [-12.16, 4.68, 10.52], [-2.03, 5.85, 11.33], [-2.03, 5.85, 13.75], [-12.16, 7.02, 15.01], [-2.03, 5.85, 18.58], [-4.05, 7.02, 19.84], [-12.16, 7.02, 22.26], [-12.16, 4.68, 23.05], [-12.14, 4.7, 25.48], [-2.01, 5.85, 26.74], [-4.05, 7.02, 6.84], [-2.02, 8.19, 8.09], [-2.03, 8.19, 10.52], [-4.05, 9.36, 11.33], [-4.05, 9.36, 13.75], [-2.03, 10.53, 15.01], [-4.05, 9.36, 18.58], [-6.08, 10.53, 19.84], [-2.03, 10.53, 22.26], [-2.03, 8.19, 23.06], [-2.04, 8.2, 25.49], [-4.07, 9.37, 26.74], [-10.06, 2.48, 41.37], [-11.99, 3.01, 39.71], [-9.75, 4.07, 39.2], [-11.68, 4.59, 37.55], [-10.06, 2.48, 34.26], [-11.99, 3.04, 32.63], [-9.76, 4.06, 32.09], [-11.7, 4.58, 30.44], [-1.75, 3.53, 41.37], [-3.67, 4.07, 39.71], [-1.44, 5.13, 39.2], [-3.37, 5.64, 37.55], [-1.74, 3.54, 34.3], [-3.68, 4.1, 32.69], [-1.46, 5.12, 32.1], [-3.41, 5.63, 30.49], [-5.61, 4.59, 41.37], [-7.53, 5.12, 39.71], [-5.3, 6.18, 39.2], [-7.23, 6.7, 37.55], [-5.63, 4.61, 34.31], [-7.54, 5.13, 32.65], [-5.32, 6.21, 32.13], [-7.24, 6.73, 30.48], [-12.7, 9.85, 41.37], [-2.46, 10.39, 39.71], [-10.36, 0.91, 39.2], [-12.29, 1.43, 37.55], [-12.67, 9.84, 34.28], [-2.45, 10.35, 32.66], [-10.36, 0.91, 32.11], [-12.32, 1.39, 30.5], [-2.36, 0.37, 41.37], [-4.28, 0.91, 39.71], [-2.05, 1.97, 39.2], [-3.98, 2.48, 37.55], [-2.34, 0.36, 34.31], [-4.28, 0.86, 32.69], [-2.05, 1.95, 32.17], [-3.97, 2.49, 30.55], [-6.21, 1.43, 41.37], [-8.13, 1.96, 39.71], [-5.9, 3.02, 39.2], [-7.83, 3.54, 37.55], [-6.23, 1.43, 34.29], [-8.14, 1.95, 32.62], [-5.91, 3.02, 32.16], [-7.8, 3.58, 30.48], [-9.46, 5.64, 41.37], [-11.38, 6.17, 39.71], [-9.15, 7.23, 39.2], [-11.08, 7.75, 37.55], [-9.47, 5.66, 34.27], [-11.38, 6.14, 32.61], [-9.16, 7.24, 32.11], [-11.07, 7.75, 30.45], [-13.31, 6.69, 41.37], [-3.07, 7.23, 39.71], [-13.0, 8.28, 39.2], [-2.77, 8.8, 37.55], [-13.29, 6.69, 34.29], [-3.07, 7.21, 32.67], [-12.99, 8.24, 32.12], [-2.75, 8.78, 30.48], [-5.0, 7.75, 41.37], [-6.92, 8.28, 39.71], [-4.69, 9.34, 39.2], [-6.62, 9.86, 37.55], [-5.0, 7.75, 34.31], [-6.92, 8.31, 32.65], [-4.68, 9.3, 32.12], [-6.59, 9.88, 30.47], [-8.85, 8.8, 41.37], [-10.77, 9.33, 39.71], [-8.54, 10.39, 39.2], [-8.44, 0.38, 37.55], [-8.86, 8.8, 34.28], [-10.77, 9.34, 32.61], [-8.54, 10.4, 32.09], [-8.44, 0.37, 30.45]], "largest_force_eV_per_A": 0.012}, "notes_on_the_results": {"known_limit": "Against measurements of liquid metals on crystals with a gap, this method's works of separation did worse than predicting no change. They are those of ideal, clean faces, and can be many times the measured ones, above all on diamond, SiC and nitrides. Our DFT code often warns that a k-mesh, which is shifted off Γ, lacks the crystal's symmetry. For 107 bulk crystals with that warning, the HSE06 gaps were within 0.1 eV of VASP's. Its effect on the slabs is untested. ", "warnings": ["The Fermi level has reached r²SCAN's own valence band, whose carriers hold it back, so the barriers are less sure. The edges are read just behind the relaxed atoms.", "A negative barrier's size isn't reliable, since the edges were corrected after the charge had settled, and the k-mesh misses the band's extremum. It means that there is little or no barrier, and that the other is about the gap."]}, "run_times": ["structure search with the learned potential PET-MAD and D3 (188 atoms): 240 s on 16 vCPUs (AMD EPYC).", "r²SCAN+rVV10 potentials and edges of a bulk crystal in our DFT code (6 atoms): 5 s on 16 vCPUs (AMD EPYC).", "HSE06 band edges of a bulk crystal in our DFT code (6 atoms): 15 s on 16 vCPUs (AMD EPYC).", "r²SCAN+rVV10 relaxation of a slab in our DFT code, 3 runs (80 to 188 atoms): 64 to 1,099 s each on 16 vCPUs (AMD EPYC, Intel Xeon).", "r²SCAN+rVV10 single point of a slab in our DFT code (188 atoms): 955 s on 60 vCPUs (Intel Xeon).", "r²SCAN+rVV10 single point of a slab in our DFT code, 2 runs (80 to 108 atoms): 160 to 330 s each on 16 vCPUs (AMD EPYC, Intel Xeon)."]}